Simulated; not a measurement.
{"formula": "BiO2", "space_group": "Pnna", "property": "dielectric response", "method": {"name": "r²SCAN perturbation theory, at 0 K", "program": "dft", "known_error": "In our tests of r²SCAN on salts of Pb or Bi, without spin–orbit coupling, no electronic permittivity under 10 was compared with a measurement."}, "notes": ["The indices and the reflectance, at normal incidence, hold well below the gap and above the vibrations, and the polarisability is by Clausius and Mossotti's relation. A single permittivity is a mean over directions, and the single index and the reflectance follow from the mean electronic permittivity. The principal indices are listed lowest first, and the birefringence is their spread.", "Tensors have x along a and y in the plane of a and b, and a Born tensor is that of the atom at its site's listed position, with a row for each direction of the field. An element's sites are numbered in the structure's order.", "The listed frequencies are harmonic, at Γ and transverse, with each degenerate set given once, and a negative one is imaginary. Stability away from Γ wasn't calculated.", "The remaining notes are on the crystal's structure and ground state.", "The gap in r²SCAN is typically 20 to 30% too narrow, by our tests."], "caution": "Some of these results are doubtful; see the notes after them.", "values": {"static_permittivity": null, "electronic_permittivity": 6.25, "ionic_permittivity": null, "refractive_index": 2.5, "principal_refractive_indices": [2.423, 2.484, 2.592], "birefringence": 0.169, "reflectance_below_the_gap": 0.184, "electronic_polarisability_Å3_per_formula_unit": 6.79, "static_permittivity_tensor": null, "electronic_permittivity_tensor": [[6.17, 0, 0], [0, 6.72, 0], [0, 0, 5.87]], "born_charges_e": [{"site": "Bi1", "mean": 4.53, "tensor": [[4.36, 0.14, 0], [0.53, 5.37, 0], [0, 0, 3.87]]}, {"site": "Bi2", "mean": 5.43, "tensor": [[5.64, 0, 0], [0, 5.23, 0.47], [0, -0.59, 5.4]]}, {"site": "O1", "mean": -2.59, "tensor": [[-2.45, -0.05, -1.02], [-0.22, -3.08, 1.1], [-0.53, 0.96, -2.23]]}, {"site": "O2", "mean": -2.39, "tensor": [[-2.54, -0.12, 0.98], [0.13, -2.22, 0.38], [0.75, 0.53, -2.41]]}], "infrared_active_frequencies_cm-1": [-19, 68, 72, 97, 122, 136, 147, 149, 161, 191, 194, 204, 256, 311, 318, 320, 346, 390, 446, 466, 547, 548, 565, 617, 628], "permittivity_that_each_adds": null, "other_optical_frequencies_cm-1": [43, 55, 56, 60, 73, 76, 97, 102, 128, 137, 148, 152, 166, 182, 184, 184, 188, 194, 205, 215, 220, 246, 302, 308, 339, 342, 351, 366, 391, 407, 417, 418, 428, 436, 498, 532, 549, 553, 560, 630, 658, 660, 666, 666], "highest_polar_longitudinal_frequency_cm-1": 651}, "structure": {"cell": {"a": 5.805, "b": 12.079, "c": 5.096}, "sites": [["Bi", "4c", 0.25, 0, 0.2237], ["Bi", "4d", 0.6313, 0.25, 0.25], ["O", "8e", 0.0761, 0.0951, 0.9255], ["O", "8e", 0.1283, 0.6792, 0.0047]], "relaxed_in": "r²SCAN", "starting_structure": "a guess, made by putting other elements into another crystal's structure, and relaxing or resizing it with learned potentials"}, "ground_state": {"method": "r²SCAN", "program": "dft", "energy_above_hull_meV_per_atom": 1, "magnetic_order": "none"}, "notes_on_the_results": {"notes": ["The static permittivity is too unsure to count as a result. A polar vibration, at 19i cm⁻¹, is too near zero to tell whether the crystal would distort, since for such a vibration a real frequency under 24 cm⁻¹ can't be told from an imaginary one. From the electrons and the real vibrations alone, the static permittivity would be 21.0 along a, 25.0 along b and 16.6 along c, with a mean of 20.9.", "The lowest optical vibration's kinetic energy is 53% O and 47% Bi, and the highest one's 96% O.", "By site, the lowest vibration's kinetic energy is 49% O2 and 45% Bi1.", "The structure's symmetry forbids piezoelectricity."]}, "run_times": {"this_property": ["r²SCAN DFPT Γ-point phonons, permittivity and Born charges with their ground state (24 atoms, 48 k-points, further k-points of its own for the field's response): 78 s on 16 vCPUs (AMD EPYC).", "r²SCAN DFPT Γ-point phonons with their ground state (24 atoms, 168 k-points): 2.4 min on 16 vCPUs (AMD EPYC).", "Together these used 59 vCPU-minutes."]}}